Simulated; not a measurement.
{"formula": "BaCa6V4O17", "space_group": "R-3m", "property": "band gap", "method": {"name": "HSE06, without phonons or spin–orbit coupling, but for the values that name the coupling", "program": "dft"}, "notes": ["Coordinates of k are in the reciprocal axes of the conventional cell."], "values": {"band_gap_eV": 4.08, "gap_type": "direct", "valence_top_at": "zone-boundary point k = (0, 0.5, 1)", "conduction_bottom_at": "zone-boundary point k = (0, 0.5, 1)", "least_direct_gap_eV": 4.08, "band_gap_with_spin_orbit_eV": 4.07}, "structure": {"cell": {"a": 7.245, "c": 26.159}, "sites": [["Ba", "3a", 0, 0, 0], ["Ca", "18h", 0.1528, 0.8472, 0.4373], ["V", "6c", 0, 0, 0.1353], ["V", "6c", 0, 0, 0.3173], ["O", "3b", 0, 0, 0.5], ["O", "6c", 0, 0, 0.2009], ["O", "6c", 0, 0, 0.3842], ["O", "18h", 0.1256, 0.8744, 0.7074], ["O", "18h", 0.1287, 0.8713, 0.1159]], "relaxed_in": "r²SCAN", "starting_structure": "a guess, made by putting other elements into another crystal's structure, and relaxing or resizing it with learned potentials"}, "ground_state": {"method": "r²SCAN", "program": "dft", "energy_above_hull_meV_per_atom": 0, "band_gap_eV": 2.89, "magnetic_order": "none"}, "notes_on_the_results": {"notes": ["The gap with spin–orbit coupling is HSE06's, less the 0.01 eV that the coupling takes from the gap in r²SCAN on this structure."], "on_the_method": {"known_error": "In our tests on 35 oxides of early transition metals to which it gave over 4 eV, HSE06's gap was always wider than the measured one, mostly an edge of absorption, by 1.0 eV on average."}}, "run_times": {"this_property": ["HSE06 single point with band energies (28 atoms, 25 k-points, bands at 4 k-points): 37 s on 16 vCPUs (AMD EPYC).", "r²SCAN+SOC single point with band energies (28 atoms, 25 k-points, with a search for the band edges over many further k-points): 34 s on 16 vCPUs (AMD EPYC).", "Together these used 19 vCPU-minutes.", "Of these, the runs added for a study of the band edges with spin–orbit coupling (methods run: r²SCAN+SOC) used 9.1 vCPU-minutes.", "A calculation may also rest on runs that weren't added for it."]}}